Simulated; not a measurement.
{"series": "Ordered monolayers: R = butyl; bare β-Ga₂O₃(010), rebuilt into ridges; 1.46 molecules per nm²", "what_changes": "the head", "about": "These values are gathered from the members' own records, and the series may have further members that aren't given here. A pair of members is compared in the methods that have both. The methods disagree on it if two put it in opposite orders, each by more than any stated margin, and it's otherwise too close to tell if one is within that margin. Signs are counted likewise. A percentage is null where the mean size is within the margin. Agreement between methods doesn't show that they're right.", "quantities": [{"quantity": "the energy of the equation, per molecule, in eV", "methods_and_checks": ["Plane-wave PAW DFT in VASP 6.6.1, at 0 K with no vibrations. rev-vdW-DF2 relaxed the structures, and r²SCAN+rVV10, optB88-vdW and BEEF-vdW are single points on those. These calculations missed our marks against measured monolayers, as their changes of work function are off by 69 to 87%, mostly too negative, and their energies are unchecked. A second, harder search of 55 random layers found a packing over 0.1 eV lower for 3 of them, by up to 0.3 eV (16%). It moved their changes of work function, which depend strongly on the packing, by about 0.14 eV (12%) on average, and by up to 1.6 eV."], "members": [{"member": "R–COOH → RCOO* + H*", "note": "One of the face's Ga has moved by 1.3 Å under the layer, and the values include that change of the face.", "rev-vdW-DF2": -2.61, "r²SCAN+rVV10": -3.02, "optB88-vdW": -2.85, "BEEF-vdW": -2.14}, {"member": "R–NH₂ → RNH₂*", "rev-vdW-DF2": -2.07, "r²SCAN+rVV10": -2.29, "optB88-vdW": -2.26, "BEEF-vdW": -1.7}, {"member": "R–OH → RO* + H*", "note": "One of the face's Ga has moved by 1.2 Å under the layer, and the values include that change of the face.", "rev-vdW-DF2": -2.3, "r²SCAN+rVV10": -2.67, "optB88-vdW": -2.51, "BEEF-vdW": -1.85}, {"member": "R–PO(OH)₂ → RPO₃H* + H*", "note": "Protons moved as it relaxed. In each cell the molecules have given 2 to the face, where by the equation they give 1. The values are of the relaxed structure. One of the face's Ga has moved by 1.3 Å under the layer, and the values include that change of the face.", "rev-vdW-DF2": -4.17, "r²SCAN+rVV10": -4.84, "optB88-vdW": -4.47, "BEEF-vdW": -3.48}, {"member": "R–SH → RS* + H*", "rev-vdW-DF2": -2.18, "r²SCAN+rVV10": -2.48, "optB88-vdW": -2.37, "BEEF-vdW": -1.86}, {"member": "R–SO₃H → RSO₃* + H*", "rev-vdW-DF2": -3.29, "r²SCAN+rVV10": -3.9, "optB88-vdW": -3.59, "BEEF-vdW": -2.66}], "agreement": {"margin": 0.1, "all methods": {"on_each_member's_sign": {"agree": 6, "disagree": 0}, "on_each_pair's_order": {"agree": 14, "disagree": 0, "too_close_to_tell": 1}}, "r²SCAN+rVV10 against rev-vdW-DF2": {"on_each_member's_sign": {"agree": 6, "disagree": 0}, "on_each_pair's_order": {"agree": 15, "disagree": 0}, "mean_difference": -0.43, "mean_absolute_difference_as_percent_of_the_mean_size": 15.5, "mean_absolute_difference_in_changes_between_members_as_percent_of_their_mean_size": 22.8}, "optB88-vdW against rev-vdW-DF2": {"on_each_member's_sign": {"agree": 6, "disagree": 0}, "on_each_pair's_order": {"agree": 15, "disagree": 0}, "mean_difference": -0.238, "mean_absolute_difference_as_percent_of_the_mean_size": 8.6, "mean_absolute_difference_in_changes_between_members_as_percent_of_their_mean_size": 6.4}, "BEEF-vdW against rev-vdW-DF2": {"on_each_member's_sign": {"agree": 6, "disagree": 0}, "on_each_pair's_order": {"agree": 14, "disagree": 0, "too_close_to_tell": 1}, "mean_difference": 0.488, "mean_absolute_difference_as_percent_of_the_mean_size": 17.6, "mean_absolute_difference_in_changes_between_members_as_percent_of_their_mean_size": 18.7}}}, {"quantity": "the change of work function, in eV", "methods_and_checks": ["Plane-wave PAW DFT in VASP 6.6.1, at 0 K with no vibrations. rev-vdW-DF2 relaxed the structures, and r²SCAN+rVV10, optB88-vdW and BEEF-vdW are single points on those. These calculations missed our marks against measured monolayers, as their changes of work function are off by 69 to 87%, mostly too negative, and their energies are unchecked. A second, harder search of 55 random layers found a packing over 0.1 eV lower for 3 of them, by up to 0.3 eV (16%). It moved their changes of work function, which depend strongly on the packing, by about 0.14 eV (12%) on average, and by up to 1.6 eV."], "members": [{"member": "R–COOH → RCOO* + H*", "note": "One of the face's Ga has moved by 1.3 Å under the layer, and the values include that change of the face."}, {"member": "R–NH₂ → RNH₂*", "rev-vdW-DF2": -1.7, "r²SCAN+rVV10": -1.73, "optB88-vdW": -1.7, "BEEF-vdW": -1.7}, {"member": "R–OH → RO* + H*", "note": "One of the face's Ga has moved by 1.2 Å under the layer, and the values include that change of the face.", "rev-vdW-DF2": -1.26, "r²SCAN+rVV10": -1.29, "optB88-vdW": -1.26, "BEEF-vdW": -1.25}, {"member": "R–PO(OH)₂ → RPO₃H* + H*", "note": "Protons moved as it relaxed. In each cell the molecules have given 2 to the face, where by the equation they give 1. The values are of the relaxed structure. One of the face's Ga has moved by 1.3 Å under the layer, and the values include that change of the face.", "rev-vdW-DF2": -1.95, "r²SCAN+rVV10": -2.0, "optB88-vdW": -1.95, "BEEF-vdW": -1.93}, {"member": "R–SH → RS* + H*", "rev-vdW-DF2": -0.9, "optB88-vdW": -0.9}, {"member": "R–SO₃H → RSO₃* + H*", "rev-vdW-DF2": -2.16, "r²SCAN+rVV10": -2.23, "optB88-vdW": -2.17, "BEEF-vdW": -2.15}]}]}